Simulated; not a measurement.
{"series": "Reactions of WHCl5 in the gas: exchange at W–Cl", "what_changes": "the other molecule", "about": "These values are gathered from the members' own records, and the series may have further members that aren't given here. A pair of members is compared in the methods that have both. The methods disagree on it if two put it in opposite orders, each by more than any stated margin, and it's otherwise too close to tell if one is within that margin. Signs are counted likewise. A percentage is null where the mean size is within the margin. Agreement between methods doesn't show that they're right.", "quantities": [{"quantity": "the reaction's enthalpy at 298 K, in kJ/mol", "methods_and_checks": ["Single points in def2-TZVPD in PySCF, on ωB97X-D3(BJ) structures (or in a few cases ωB97X-V's) that the learned potential OrbMol-v2 proposed, with harmonic thermal terms. Each is one reaction of free molecules in the gas, which was listed by rule, and the pair may react faster in another way. Against measurements on small molecules, ωB97M-V missed three of our five marks. Its reaction enthalpies are off by 7 kJ/mol on average (8%) in 27 cases with no transition metal, which passed, and by 20 (24%) in 14 with one, which missed. Its 16 rates of abstraction are off threefold on average, which passed. Its 12 other rates are off twentyfold, and their changes between like cases by 106%, which missed. The worst are its only two of transition metals: Ti(NMe2)4 with NH3 is ten million times too slow, for no known reason, and Fe(CO)4 with H2, which changes spin, 20,000 times too fast. Its 20 activation energies are off by 7 kJ/mol (42%), which missed. In that order CCSD(T), which lacks that Ti case, is off by 6%, 16%, elevenfold, eightfold and 21%. Four more cases have no calculated rate. Nearly all the rates are of silanes and germanes, and none is of Mo, W, Ru, Rh or Ir, nor of an exchange between centres, a silylation, an addition to an oxo or a transfer of O."], "members": [{"member": "WHCl5 + AlH3 → WH2Cl4 + AlH2Cl", "note": "Its own record has doubts.", "ωB97M-V": -137.0, "PW6B95-D3(BJ)": -125.3, "PBE0-D3(BJ)": -126.8, "r²SCAN-D4": -123.6}, {"member": "WHCl5 + BH3 → WH2Cl4 + BH2Cl", "note": "Its own record has doubts.", "ωB97M-V": -72.7, "PW6B95-D3(BJ)": -63.6, "PBE0-D3(BJ)": -66.5, "r²SCAN-D4": -59.5}, {"member": "WHCl5 + H2 → WH2Cl4 + HCl", "note": "Its own record has doubts.", "ωB97M-V": 13.8, "PW6B95-D3(BJ)": 28.1, "PBE0-D3(BJ)": 22.8, "r²SCAN-D4": 35.5}, {"member": "WHCl5 + SiH4 → WH2Cl4 + SiH3Cl", "note": "Its own record has doubts.", "ωB97M-V": -60.7, "PW6B95-D3(BJ)": -48.0, "PBE0-D3(BJ)": -50.4, "r²SCAN-D4": -43.4}], "agreement": {"margin": 4.0, "all methods": {"on_each_member's_sign": {"agree": 4, "disagree": 0}, "on_each_pair's_order": {"agree": 6, "disagree": 0}}, "PW6B95-D3(BJ) against ωB97M-V": {"on_each_member's_sign": {"agree": 4, "disagree": 0}, "on_each_pair's_order": {"agree": 6, "disagree": 0}, "mean_difference": 12.0, "mean_absolute_difference_as_percent_of_the_mean_size": 16.8, "mean_absolute_difference_in_changes_between_members_as_percent_of_their_mean_size": 3.6}, "PBE0-D3(BJ) against ωB97M-V": {"on_each_member's_sign": {"agree": 4, "disagree": 0}, "on_each_pair's_order": {"agree": 6, "disagree": 0}, "mean_difference": 8.93, "mean_absolute_difference_as_percent_of_the_mean_size": 12.6, "mean_absolute_difference_in_changes_between_members_as_percent_of_their_mean_size": 2.9}, "r²SCAN-D4 against ωB97M-V": {"on_each_member's_sign": {"agree": 4, "disagree": 0}, "on_each_pair's_order": {"agree": 6, "disagree": 0}, "mean_difference": 16.4, "mean_absolute_difference_as_percent_of_the_mean_size": 23.1, "mean_absolute_difference_in_changes_between_members_as_percent_of_their_mean_size": 6.3}}}]}